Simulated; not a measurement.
{"property": "nucleation of a metal on a surface: a small cluster, flat against heaped", "metal": "Co", "atoms": 3, "substrate": "α-cristobalite SiO₂(101) with 2.4 OSiMe₃ and 2.4 OH per nm²", "series": ["Co clusters on α-cristobalite SiO₂(101) with 2.4 OSiMe₃ and 2.4 OH per nm², by the number of atoms", "Clusters of 3 atoms on α-cristobalite SiO₂(101) with 2.4 OSiMe₃ and 2.4 OH per nm², by the metal", "Clusters of 3 Co atoms, by the substrate"], "slab": "The slab was cut from the bulk crystal, with two sheets of tetrahedra. Its lowest layers are held at the bulk's places, and their cut bonds are capped with H. Its top was annealed with the learned potential PET-MAD-S 1.6, and r²SCAN+rVV10 then chose among several forms. SiMe₃ took the place of H in half of the silanols. Its cell has 160 atoms. The groups are crowded, and this is one of several ways to place them.", "method": "Plane-wave PAW DFT, with a dipole correction, a 2×2 k-mesh and 0.03 eV of Gaussian smearing, from which the energies are extrapolated to none. r²SCAN+rVV10 (cutoff 570 eV) chose the structures. PBEsol (510 eV) and rev-vdW-DF2 (510 eV) relaxed those again wherever they give a value, with no wider search. All are on r²SCAN+rVV10's lattice. In the DFT code each final energy had a search for lower electronic states with collinear spins, which doesn't try every magnetic order. There is no spin–orbit, zero-point or thermal term, and no vibrations were calculated. The free atom is in each method's lowest state, which needn't be the real atom's.", "search": "The learned potentials PET-MAD-S v1.6.0 and PET-OMat-S v1.0.0 (with D3) and a third one relaxed 454 random, grown and altered starts, some of them as deep as the lone adatom, and any that split or came within 4.3 Å of its periodic image was dropped. r²SCAN+rVV10 at 450 eV on a 1×1 k-mesh shifted off Γ began to relax 38 of their low structures, and went on with 10, of which 6 had the full settings. A potential also chose some of the relaxations' steps, but every structure here ends on DFT's own forces (at most 0.06 eV/Å, or 0.08 in the other relaxed methods).", "definitions": "A cluster is heaped if an atom sits on top of others, or stands over 1.2 Å above one and clearly further from the slab, so an upright one counts. Any other is called flat, and can be tilted, puckered or even three-dimensional. Either may be a saddle. One under which a bond of the slab has parted counts apart, as reacted. Reactions, alloying and defects weren't searched for. But for their difference, the energies are of the lower of flat and heaped, and a positive binding is a gain.", "known_errors": "This method missed our own marks against measurements. In r²SCAN+rVV10, dimers' binding on metals had a median error of 47% (0.09 eV; always guessing the measured median gives 34%), too strong in 6 of 14, with the right sign in 10 of 11 changes over 0.1 eV. Lone atoms' binding, nearly all on metals, had a median error of 26% (0.53 eV; always guessing the measured median gives 15%), too strong in 21 of 26, with the right sign in 48 of 62 changes over 0.1 eV. Whether the flat cluster of six is the lower gave the observed wetting in 50 of 59 pairs, and wrongly said 'wets' in 9 and 'does not wet' in 0, while guessing that metals alone are wetted gets 50. No nitride, silica or passivated face was among these. A search of twice the effort from another seed, on 25 random pairs of this sort, ended over 0.1 eV lower for 8 of 129 structures and as much higher for 1 (by at most 1.2 eV, or 11% of that one's binding against free atoms). It found 6 forms that the first hadn't, and missed 3. With a denser mesh (and a metal one layer thicker) or a wider sheet, the binding per atom of 12 clusters of four against free atoms moved by at most 0.09 eV (2%). Heaped less flat moved by at most 0.11 eV (10% of its mean size), but for one case whose new search missed the lowest heap, by 2.0 eV.", "doubts": ["Some of these results are doubtful; see the notes after them."], "note": "Its flat form's atoms differ in height by 1.0 Å, so that form isn't a level layer.", "energies_eV": {"heaped less flat, for the whole cluster (positive if flat is lower)": {"r²SCAN+rVV10": 0.01, "PBEsol": -0.04, "rev-vdW-DF2": 0.13}, "binding per atom, against lone adatoms": {"r²SCAN+rVV10": 1.23, "PBEsol": 2.14, "rev-vdW-DF2": 1.73}, "binding of the last atom, against a lone adatom": {"r²SCAN+rVV10": 1.82, "PBEsol": 3.45, "rev-vdW-DF2": 2.69}, "energy per atom over the bulk metal": {"r²SCAN+rVV10": 2.86, "PBEsol": 2.99, "rev-vdW-DF2": 2.86}, "binding per atom, against free atoms": {"r²SCAN+rVV10": 2.03, "PBEsol": 2.83, "rev-vdW-DF2": 2.32}}, "agreement_on_the_sign": {"heaped less flat, for the whole cluster (positive if flat is lower)": "too close to tell, as a value is within 0.05 eV of zero", "binding per atom, against lone adatoms": "all 3 methods agree"}, "reacted_over_the_lowest_intact_in_r²SCAN+rVV10_eV": -2.24, "structures_in_r²SCAN+rVV10": {"surface_cell_ang": [[12.86, 0.0], [-2.05, 12.69]], "flat": {"shape": "planar", "raised_atoms": 0, "distances_between_neighbours_ang": [2.17, 2.22, 2.28], "each_atom's_nearest_in_the_slab_ang": ["O 2.01", "H 1.82, H 1.88, O 2.35, C 2.40, C 2.55", "H 1.92, H 1.99, C 2.34"], "heights_over_the_clean_slab's_highest_atom_but_H_ang": [-2.06, -1.26, -1.02], "largest_move_of_a_slab_atom_but_H_ang": 0.76, "bader_charge_e": 0.31, "atoms'_Hirshfeld_moments_muB": [1.9, 1.6, 1.7], "moment_of_the_cell_muB": 5.0, "highest_filled_and_lowest_empty_level_on_the_mesh_from_the_vacuum_eV": [-2.49, -1.36], "binding_within_the_cluster_lifted_off_and_frozen_eV": 4.36, "binding_of_that_frozen_cluster_to_the_slab_eV": 1.74, "distance_to_its_periodic_image_ang": 10.8, "atoms_from_its_middle_ang": ["Co -0.89 0.63 -0.61", "Co 1.18 0.55 0.18", "Co -0.29 -1.18 0.43"], "nearest_slab_atoms_ang": ["H 1.18 1.68 1.61", "H 2.60 -0.50 0.84", "H -1.01 -2.82 -0.29", "H -1.57 -2.33 1.42", "O -1.99 1.60 -1.98", "H 3.22 0.26 -0.71", "H 1.29 -1.19 -1.31", "C -1.60 -3.10 0.62", "O 2.00 2.24 -1.22", "C 3.50 -0.08 0.29", "C 1.95 2.50 1.63", "H -2.18 2.54 -1.88", "H 3.93 0.75 0.85", "H -3.31 -1.11 -1.09", "O -1.07 -0.42 -3.43", "Si 2.59 3.22 0.02", "H -1.17 -4.02 1.02", "H 2.77 2.14 2.26", "Si -1.94 0.93 -3.50", "O 1.99 -1.71 -1.83", "H -0.54 3.67 0.86"]}, "heaped": {"shape": "planar", "raised_atoms": 1, "distances_between_neighbours_ang": [2.19, 2.23, 2.33], "each_atom's_nearest_in_the_slab_ang": ["O 2.06", "H 1.76, H 1.80, C 2.25, C 2.30, Si 2.40", "H 1.88, H 2.03, C 2.17"], "heights_over_the_clean_slab's_highest_atom_but_H_ang": [-2.23, -0.58, -1.15], "largest_move_of_a_slab_atom_but_H_ang": 2.11, "bader_charge_e": 0.32, "atoms'_Hirshfeld_moments_muB": [2.0, 1.4, 1.7], "moment_of_the_cell_muB": 5.0, "highest_filled_and_lowest_empty_level_on_the_mesh_from_the_vacuum_eV": [-2.73, -1.4], "binding_within_the_cluster_lifted_off_and_frozen_eV": 4.38, "binding_of_that_frozen_cluster_to_the_slab_eV": 1.72, "distance_to_its_periodic_image_ang": 11.0, "atoms_from_its_middle_ang": ["Co -0.50 0.70 -0.91", "Co 0.99 0.51 0.74", "Co -0.49 -1.21 0.17"], "nearest_slab_atoms_ang": ["H 2.52 -0.35 0.60", "H 0.61 1.87 1.85", "H -2.18 -2.02 0.32", "H -0.85 -3.14 -0.30", "O -1.62 2.00 -2.04", "C -1.67 -3.01 0.43", "C 3.21 0.55 0.41", "C 1.41 2.62 1.54", "Si 2.50 2.24 0.04", "H 1.40 -0.89 -1.34", "H -1.31 -3.14 1.45", "O -0.94 0.04 -3.51", "H -1.89 2.90 -1.80", "H 3.84 0.65 1.30", "H 2.08 2.73 2.40", "O 1.87 2.46 -1.49", "Si -1.79 1.41 -3.58", "H 3.81 0.17 -0.42", "H 0.84 3.55 1.43", "H -1.33 3.47 0.68", "H -3.80 -0.67 0.40", "O 2.14 -1.15 -1.97"]}, "reacted": {"shape": "planar", "distances_between_neighbours_ang": [2.24, 2.28, 2.34], "each_atom's_nearest_in_the_slab_ang": ["H 1.60, H 1.60, H 1.77, C 2.04, C 2.31", "H 1.74, H 1.96, O 2.16, O 2.27", "H 1.71, O 1.83"], "heights_over_the_clean_slab's_highest_atom_but_H_ang": [-1.09, -2.02, -2.2], "slab_bonds_parted": {"C–H": 1, "H–O": 1}, "largest_move_of_a_slab_atom_but_H_ang": 1.28, "bader_charge_e": 1.85, "atoms'_Hirshfeld_moments_muB": [1.0, 2.0, 2.0], "moment_of_the_cell_muB": 5.0, "highest_filled_and_lowest_empty_level_on_the_mesh_from_the_vacuum_eV": [-3.38, -2.34], "distance_to_its_periodic_image_ang": 10.6, "atoms_from_its_middle_ang": ["Co -1.02 -0.39 0.68", "Co 0.17 1.31 -0.25", "Co 0.85 -0.92 -0.43"], "nearest_slab_atoms_ang": ["H 0.51 -0.12 1.04", "H -1.13 1.19 0.91", "H -2.69 0.11 0.38", "O 2.23 -1.21 -1.60", "C -0.66 -2.38 0.37", "O -1.22 2.08 -1.72", "H -0.21 -2.80 -0.55", "O 1.92 2.56 -0.98", "C -3.17 -0.83 -0.04", "H 0.75 2.67 1.86", "Si -2.49 -2.56 0.32", "H -0.20 -2.87 1.23", "H -1.79 2.80 -1.41", "H 3.30 -1.39 0.88", "H -3.24 -0.63 -1.11", "H 3.43 0.33 0.62", "C 1.84 2.76 1.87", "Si 2.18 -1.84 -3.04", "H 2.24 1.77 2.08", "H -4.17 -0.75 0.39", "H -2.53 2.84 0.56", "Si 2.56 3.48 0.32", "O -0.69 0.04 -3.23", "Si -1.54 1.39 -3.19"]}}, "lone_adatom": {"binding_against_the_free_atom_eV": {"r²SCAN+rVV10": 0.8, "PBEsol": 0.7, "rev-vdW-DF2": 0.58}, "in_r²SCAN+rVV10": {"each_atom's_nearest_in_the_slab_ang": ["O 2.08"], "heights_over_the_clean_slab's_highest_atom_but_H_ang": [-2.02], "largest_move_of_a_slab_atom_but_H_ang": 0.51, "bader_charge_e": 0.15, "atoms'_Hirshfeld_moments_muB": [2.7], "moment_of_the_cell_muB": 3.0, "highest_filled_and_lowest_empty_level_on_the_mesh_from_the_vacuum_eV": [-3.64, -2.06]}}, "free_atom's_unpaired_electrons": {"r²SCAN+rVV10": 3.0, "PBEsol": 3.0, "rev-vdW-DF2": 3.0, "HSE06+D3(BJ)": 3.0}, "bulk_metal_cohesive_energy_eV": {"r²SCAN+rVV10": 4.89, "PBEsol": 5.82, "rev-vdW-DF2": 5.17}, "fcc_Co_over_the_hcp_that_is_the_reference_eV": {"r²SCAN+rVV10": -0.04, "PBEsol": 0.02, "rev-vdW-DF2": 0.02}, "clean_slab_in_r²SCAN+rVV10": {"band_edges_from_the_vacuum_on_a_2x2_mesh_through_Gamma_eV": [-6.86, -0.93]}, "other_runs": "Those of the lone adatom, the clean slab and the other references are in this pair's record of two atoms, and each smaller cluster's in its own.", "notes_on_the_results": {"doubts": ["Under the lone adatom, a slab atom over 4.5 Å away moved by 0.5 Å, so its energy may include a change of the surface itself.", "The lone adatom lies 2.0 Å below the slab's highest atom but H, and so in the surface or a hollow of it.", "An atom of the flat cluster of 2 lies 2.0 Å below the slab's highest atom but H, and so in the surface or a hollow of it.", "Under the heaped cluster of 2, a slab atom over 4.5 Å away moved by 0.9 Å, so its energy may include a change of the surface itself.", "An atom of the heaped cluster of 2 lies 2.1 Å below the slab's highest atom but H, and so in the surface or a hollow of it.", "Under the flat cluster, a slab atom over 4.5 Å away moved by 0.4 Å, so its energy may include a change of the surface itself.", "An atom of the flat cluster lies 2.1 Å below the slab's highest atom but H, and so in the surface or a hollow of it.", "Under the heaped cluster, a slab atom over 4.5 Å away moved by 2.1 Å, so its energy may include a change of the surface itself.", "An atom of the heaped cluster lies 2.2 Å below the slab's highest atom but H, and so in the surface or a hollow of it.", "With 2 and 3 Co a reacted structure lies lower in r²SCAN+rVV10, so the intact ones that the energies use are only metastable.", "The program questioned the state or energy of the lone adatom in HSE06+D3(BJ) (dispersion_reference_change)."]}, "run_times": ["relaxations with a learned potential, and not DFT, 4 runs (163 atoms): 1 to 25 s each on one shared H100.", "search for a cluster's structures on the learned potential PET-MAD-S v1.6.0 (163 atoms): 2,093 s on 8 vCPUs (AMD EPYC).", "search for a cluster's structures on the learned potential PET-OMat-S v1.0.0 (163 atoms): 1,246 s on 8 vCPUs (Intel Xeon).", "r²SCAN+rVV10 points of a first look at a cluster, in the DFT code, 8 runs (163 atoms): 336 to 1,886 s each on 8 vCPUs (AMD EPYC, AMD EPYC 9755, Intel Xeon).", "r²SCAN+rVV10 points of a first look at a cluster (first steps chosen on PET-MAD-S v1.6.0, corrected to them), in the DFT code, 11 runs (163 atoms): 172 to 1,100 s each on 8 vCPUs (AMD EPYC, AMD EPYC 9755, Intel Xeon).", "r²SCAN+rVV10 points of a first look at a cluster (first steps chosen on PET-OMat-S v1.0.0, corrected to them), in the DFT code, 10 runs (163 atoms): 281 to 975 s each on 8 vCPUs (AMD EPYC, AMD EPYC 9755, Intel Xeon).", "r²SCAN+rVV10 points that relax a cluster, in the DFT code, 2 runs (163 atoms): 623 to 1,328 s each on 8 vCPUs (AMD EPYC, Intel Xeon).", "r²SCAN+rVV10 points that relax a cluster (first steps chosen on PET-MAD-S v1.6.0, corrected to them), in the DFT code, 5 runs (163 atoms): 1,206 to 3,297 s each on 8 vCPUs (Intel Xeon).", "r²SCAN+rVV10 points that relax a cluster (first steps chosen on PET-OMat-S v1.0.0, corrected to them), in the DFT code, 2 runs (163 atoms): 1,162 to 1,659 s each on 8 vCPUs (AMD EPYC 9755, Intel Xeon).", "r²SCAN+rVV10 points that relax a cluster, with the search for lower states (first steps chosen on PET-MAD-S v1.6.0, corrected to them), in the DFT code, 4 runs (163 atoms): 1,177 to 3,846 s each on 16 vCPUs (AMD EPYC, AMD EPYC 9755, Intel Xeon).", "r²SCAN+rVV10 points that relax a cluster, with the search for lower states, in the DFT code (163 atoms): 1,614 s on 16 vCPUs (Intel Xeon).", "search for a cluster's structures at the lone adatom's depth, on the learned potential PET-MAD-S v1.6.0, 2 runs (163 atoms): 476 to 485 s each on 16 vCPUs (AMD EPYC).", "search for a cluster's structures at the lone adatom's depth, on the learned potential PET-OMat-S v1.0.0, 2 runs (163 atoms): 320 to 525 s each on 16 vCPUs (AMD EPYC, Intel Xeon).", "r²SCAN+rVV10 points of a first look at a cluster (first steps chosen on PET-MAD-S v1.6.0, corrected to them), in the DFT code, 5 runs (163 atoms): 22 to 31 s each on one H100.", "r²SCAN+rVV10 points of a first look at a cluster (first steps chosen on PET-OMat-S v1.0.0, corrected to them), in the DFT code, 4 runs (163 atoms): 26 to 40 s each on one H100.", "r²SCAN+rVV10 points that relax a cluster (first steps chosen on PET-MAD-S v1.6.0, corrected to them), in the DFT code (163 atoms): 65 s on one H100.", "r²SCAN+rVV10 points that relax a cluster, with the search for lower states (first steps chosen on PET-MAD-S v1.6.0, corrected to them), in the DFT code (163 atoms): 85 s on one H100.", "PBEsol points that relax a cluster, with the search for lower states (first steps chosen on PET-MAD-S v1.6.0, corrected to them), in the DFT code, 2 runs (163 atoms): 484 to 1,293 s each on 16 vCPUs (AMD EPYC).", "rev-vdW-DF2 points that relax a cluster, with the search for lower states (first steps chosen on PET-MAD-S v1.6.0, corrected to them), in the DFT code, 2 runs (163 atoms): 1,666 to 2,051 s each on 16 vCPUs (Intel Xeon).", "r²SCAN+rVV10 single points of a cluster lifted off its slab, with the search for lower states, in the DFT code, 2 runs (3 atoms): 462 to 524 s each on 8 vCPUs (AMD EPYC, Intel Xeon)."]}